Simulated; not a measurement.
{"property": "cleavage", "host": "LiNbO3", "host_structure": "LiNbO3-type", "plane": "(1 0 -1 4)", "series": ["The cleavage of LiNbO3-type LiNbO3", "The cleavage of LiNbO3-type crystals on (1 0 -1 4)"], "definition": "The work of separation is the energy to part the crystal at a cut, per unit area, and so is the sum of the two new faces' energies. The rigid one moves the two sides apart with no atom relaxed, and the traction is its slope with the opening. The rigid values are those of the cut that is given, which of those that were tried is the weakest rigidly, without spin. The relaxed ones are those of the slab's own cut, which relaxes lower, and to which any reconstruction, or start that names no cut, belongs. The lowest work also counts any wider cell that was searched. Griffith's toughness is the stress intensity at which a sharp mode-I crack on this plane releases the lowest work, by anisotropic elasticity in plane strain. It is given as a range over the directions of the crack's front. It leaves out lattice trapping and plastic flow, so a ductile metal's real toughness is far higher. The z axis is the plane's normal, so a slab's upper face is (1 0 -1 4).", "method": "r²SCAN in VASP 6.6.1 (a patched build), on 60 atoms that are 16.4 Å thick, in a cell of 5.14 × 7.52 Å, with about 12.5 Å of vacuum once they're apart. The learned potential PET-MAD ranked 21 cuts of the plane's own cell, and searched the lowest for other forms, in 210 relaxations from shakes and bursts of heat. No wider cell was searched. r²SCAN then relaxed the starts that are listed, and every value and structure here is DFT's. No atom was added or removed, and a reconstruction of a longer period would be missed. Forms in which N or O pairs as in a molecule were left out, where there was any other. Proposed forms in which a layer peels off were left out, since in a metastable crystal they begin another phase. So were clean faces on which the search's heat or hard shakes had put an atom on another element's site, or sunk one metal below another, which takes diffusion. The slab's middle, with 14 of its atoms, was held as in the crystal. The rest was relaxed on 6 k-points, and the energy is on 15 k-points, with Gaussian smearing of 0.07 eV and, where its faces differ, a dipole correction. A relaxation had that only if the slab has a gap and its two vacuum levels differ by over 1 eV. The closed cell has the same points in the plane, and its cut was opened by lengthening its third vector. All values are from plane waves to 600 eV and the PAW datasets Li_sv_GW, Nb_sv_GW and O_GW_new. Stresses were corrected for the basis's Pulay stress. Moments, parallel on each face, were tried on the atoms that lose bonds, in the rigid cut and in any low slab with a gap under 0.6 eV. A magnetic state is given if it's over 4 meV lower, so where moments are just setting in, a traction can be too high by a few per cent of the peak. PBEsol and r²SCAN+rVV10 repeated the key energies, and the traction at r²SCAN's peak, as single points on its structures, strained to their own lattices, but for r²SCAN+rVV10, which is on r²SCAN's. HSE06 repeated the relaxed work on the unstrained structures and 6 k-points, with r²SCAN's change to the finer mesh added. The other functionals had the starting moments of r²SCAN's magnetic states, and tried no others. Bader's charges are from critic2. Neighbours are listed out to 2.29 Å, or to 1.22 times the nearest one's distance if that is more, and gaps are those on the k-mesh. There is no spin–orbit coupling, zero-point motion or temperature.", "known_errors": "On the cases calculated so far, the main method missed its check against published measurements, most of them taken from abstracts or at second hand: Griffith's toughness was off by 31% (0.18 MPa√m) at the median of 37 measured planes of brittle crystals, and too low in 25, and the order was right in 92% of the pairs whose measurements differ by over 30%. The plane of lowest toughness was one that is seen to cleave most readily in 36 of 47 crystals. In a sample of planes, a finer k-mesh or a thicker slab moved the work by under 1%, but by 3% where a face reconstructs deeply. Single points in a second code, our DFT code, on the same structures gave most works within 2%, and all within about 4%. With dispersion a slab still attracts its images: twice the vacuum raised such functionals' works by up to 0.013 J/m², which is 3% of a layered crystal's. A harder search of the wider cells was then added wherever a wider form competes, except in metallic elements, but such a plane may have a still lower one. The traction is that of the cut of the lowest rigid work, and on the learned potential another cut's peak is over 10% lower in 4% of planes.", "doubts": ["Some of these results are doubtful; see the notes after them."], "rigid_work_of_separation_J_per_m2": {"r2SCAN": 4.92, "PBEsol": 4.63, "r2SCAN+rVV10": 5.29}, "relaxed_work_of_separation_J_per_m2": {"r2SCAN": 2.48, "PBEsol": 2.24, "r2SCAN+rVV10": 2.84, "HSE06": 2.23}, "agreement_on_the_lowest_work": "The methods span 0.61 J/m², or 25% of their mean size.", "peak_traction_GPa": {"r2SCAN": 32.1, "PBEsol": 31.0, "r2SCAN+rVV10": 33.4}, "agreement_on_the_traction": "The methods span 2.4 GPa, or 7% of their mean size.", "opening_at_the_peak_r2SCAN_ang": 0.53, "Griffith_toughness_r2SCAN_MPa_sqrt_m": [0.67, 0.69], "stiffness_along_the_normal_r2SCAN_GPa": 222, "cut": {"bonds_broken_in_the_cell": "1 Nb–O of 1.88 Å, 1 Li–O of 2.05 Å, 3 Nb–O of 2.13 Å, 3 Li–O of 2.24 Å", "outermost_atoms": "1 O on both faces", "shape": "it shares one atomic plane's atoms between the sides", "bonds_broken_per_nm2": 20.7, "rigid_work_per_broken_bond_r2SCAN_eV": 1.48}, "perfect_crystal_r2SCAN": {"space_group": "R3c (161)", "conventional_cell_to_which_the_indices_refer": {"a_ang": 5.136, "c_ang": 13.883, "gamma": 120.0}, "gap_eV": 4.0, "atoms": [{"element": "O", "neighbours_ang": "1 Nb at 1.879, 1 Li at 2.049, 1 Nb at 2.135, 1 Li at 2.238", "bader_charge_e": -1.25}, {"element": "Nb", "neighbours_ang": "3 O at 1.879, 3 O at 2.135", "bader_charge_e": 2.85}, {"element": "Li", "neighbours_ang": "3 O at 2.049, 3 O at 2.238", "bader_charge_e": 0.9}]}, "rigid_opening_r2SCAN": {"columns": ["opening_ang", "energy_J_per_m2", "traction_GPa", "gap_eV", "largest_moment_muB"], "rows": ["0 | 0.0 | -0.02 | 4.0 | –", "0.15 | 0.154 | 19.0 | 3.78 | –", "0.3 | 0.517 | 28.2 | 3.35 | –", "0.45 | 0.976 | 31.6 | 2.94 | –", "0.53 | 1.232 | 32.1 | 2.73 | –", "0.6 | 1.456 | 31.7 | 2.56 | –", "0.8 | 2.066 | 29.0 | 2.14 | –", "1.05 | 2.726 | 23.9 | 1.74 | –", "1.4 | 3.437 | 16.8 | 1.31 | –", "1.9 | 4.09 | 9.88 | 0.68 | –", "2.6 | 4.557 | 4.19 | 0.16 | –", "3.6 | 4.792 | 1.15 | 0.0 | 0.16", "apart | 4.921 | – | 0.0 | 0.24"]}, "starts_on_the_coarser_mesh_r2SCAN": [{"start": "the rigid cut", "cut": {"bonds_broken_in_the_cell": "1 Nb–O of 1.88 Å, 3 Li–O of 2.05 Å, 3 Nb–O of 2.13 Å, 3 Li–O of 2.24 Å", "outermost_atoms": "2 O on the upper face and 1 O on the lower", "shape": "the sides interlock by 0.70 Å"}, "work_J_per_m2": 2.72, "ended": "with atoms on other sites"}, {"start": "the rigid cut", "work_J_per_m2": 2.48}, {"start": "another start's end, with its atoms renumbered", "cut": {"bonds_broken_in_the_cell": "1 Nb–O of 1.88 Å, 1 Li–O of 2.05 Å, 3 Nb–O of 2.13 Å, 3 Li–O of 2.24 Å", "outermost_atoms": "1 O on both faces", "shape": "it shares one atomic plane's atoms between the sides"}, "work_J_per_m2": 2.73}, {"start": "the rigid cut", "cut": {"bonds_broken_in_the_cell": "1 Nb–O of 1.88 Å, 1 Li–O of 2.05 Å, 3 Nb–O of 2.13 Å, 3 Li–O of 2.24 Å", "outermost_atoms": "1 O on both faces", "shape": "it shares one atomic plane's atoms between the sides"}, "work_J_per_m2": 2.76}, {"start": "the potential's lowest", "cut": {"bonds_broken_in_the_cell": "1 Nb–O of 1.88 Å, 1 Li–O of 2.05 Å, 3 Nb–O of 2.13 Å, 3 Li–O of 2.24 Å", "outermost_atoms": "1 O on both faces", "shape": "it shares one atomic plane's atoms between the sides"}, "work_J_per_m2": 2.66}, {"start": "the potential's lowest", "cut": {"bonds_broken_in_the_cell": "1 Nb–O of 1.88 Å, 1 Li–O of 2.05 Å, 3 Nb–O of 2.13 Å, 3 Li–O of 2.24 Å", "outermost_atoms": "1 O on both faces", "shape": "it shares one atomic plane's atoms between the sides"}, "work_J_per_m2": 2.66}, {"start": "a shake of the best", "work_J_per_m2": 2.48, "ended": "as the one given"}], "relaxed_slab_r2SCAN": {"its_own_cut": {"bonds_broken_in_the_cell": "2 Nb–O of 1.88 Å, 3 Li–O of 2.05 Å, 4 Nb–O of 2.13 Å, 1 Li–O of 2.24 Å", "outermost_atoms": "1 Nb on the upper face and 1 O on the lower", "shape": "the sides interlock by 0.25 Å"}, "slab_gap_eV": 1.69, "ionisation_energy_of_the_highest_filled_level_which_may_be_a_surface_state_eV": {"upper_face": 7.32, "lower_face": 6.78}, "outermost_atoms_of_the_upper_face": [{"element": "O", "depth_ang": 0.0, "moved_outwards_ang": 0.59, "moved_sideways_ang": 3.91, "neighbours_ang": "1 Nb at 1.690", "bader_charge_e": -0.84}, {"element": "O", "depth_ang": 1.55, "moved_outwards_ang": 0.01, "moved_sideways_ang": 0.09, "neighbours_ang": "1 Nb at 1.740, 1 Li at 1.956", "bader_charge_e": -1.01}, {"element": "O", "depth_ang": 1.6, "moved_outwards_ang": -0.03, "moved_sideways_ang": 0.02, "neighbours_ang": "1 Nb at 1.890, 1 Nb at 1.932", "bader_charge_e": -1.11}, {"element": "Nb", "depth_ang": 1.6, "moved_outwards_ang": -1.26, "moved_sideways_ang": 1.72, "neighbours_ang": "1 O at 1.690, 1 O at 1.932, 1 O at 2.036, 1 O at 2.069, 1 O at 2.136", "bader_charge_e": 2.69}, {"element": "Li", "depth_ang": 2.14, "moved_outwards_ang": 0.58, "moved_sideways_ang": 0.05, "neighbours_ang": "1 O at 1.956, 1 O at 1.998, 1 O at 2.212", "bader_charge_e": 0.92}], "outermost_atoms_of_the_lower_face": [{"element": "O", "depth_ang": 0.0, "moved_outwards_ang": 0.17, "moved_sideways_ang": 0.16, "neighbours_ang": "1 Nb at 1.758, 1 Li at 1.911", "bader_charge_e": -1.1}, {"element": "Li", "depth_ang": 0.44, "moved_outwards_ang": 0.33, "moved_sideways_ang": 0.27, "neighbours_ang": "1 O at 1.911, 1 O at 1.955", "bader_charge_e": 0.92}, {"element": "Li", "depth_ang": 0.92, "moved_outwards_ang": -0.15, "moved_sideways_ang": 0.27, "neighbours_ang": "1 O at 1.912, 1 O at 1.995, 1 O at 2.171, 1 O at 2.240", "bader_charge_e": 0.92}, {"element": "O", "depth_ang": 1.18, "moved_outwards_ang": 0.05, "moved_sideways_ang": 0.43, "neighbours_ang": "1 Nb at 1.814, 1 Li at 1.912, 1 Li at 1.955", "bader_charge_e": -1.2}, {"element": "O", "depth_ang": 1.24, "moved_outwards_ang": -0.01, "moved_sideways_ang": 0.05, "neighbours_ang": "1 Nb at 1.900, 1 Nb at 2.151, 1 Li at 2.171", "bader_charge_e": -1.27}], "structure": {"cell_ang": [[5.136, 0.0, 0.0], [0.0, 7.523, 0.0], [0.0, 0.0, 29.2]], "atoms_ang": ["O 0.892 -4.353 7.317", "O -0.492 -8.173 7.260", "O -1.582 -3.513 8.098", "O -3.524 -6.821 8.217", "O -1.830 -5.621 6.075", "O -0.913 -5.888 8.887", "Nb 2.569 2.328 7.613", "Nb -0.004 -4.068 9.253", "Li -0.240 -2.528 6.999", "Li -5.277 -13.924 6.513", "O 3.571 -0.808 10.051", "O 1.682 -4.688 9.991", "O 1.089 -0.019 10.767", "O -0.969 -3.750 10.821", "O 0.658 -2.236 9.031", "O 1.904 -2.536 11.717", "Nb 5.151 7.193 8.973", "Nb 2.519 -0.784 11.879", "Li 2.578 0.920 9.875", "Li -2.544 -9.946 9.404", "O 6.054 2.616 12.785", "O 4.219 -1.145 12.785", "O 3.565 3.509 13.481", "O 1.571 -0.253 13.481", "O 3.254 1.279 11.767", "O 4.483 1.000 14.459", "Nb 7.706 10.518 11.929", "Nb 5.136 2.745 14.708", "Li 5.112 4.662 12.300", "Li 0.012 -6.774 12.243", "O 8.622 6.123 15.521", "O 6.787 2.362 15.521", "O 6.133 7.016 16.218", "O 4.139 3.254 16.218", "O 5.790 4.762 14.459", "O 7.019 4.511 17.220", "Nb 10.273 14.029 14.708", "Nb 7.694 6.295 17.381", "Li 7.704 8.112 15.061", "Li 2.568 -3.172 15.061", "O 11.270 9.580 18.286", "O 9.314 5.851 18.313", "O 8.742 10.388 18.939", "O 6.634 6.803 18.930", "O 8.330 8.257 17.288", "O 9.295 7.986 20.239", "Nb 12.817 17.642 17.347", "Nb 10.184 9.802 20.325", "Li 10.260 11.540 17.799", "Li 5.153 0.391 17.661", "O 13.765 13.189 21.081", "O 11.880 9.071 20.953", "O 11.247 14.020 21.653", "O 9.271 10.357 21.697", "O 10.957 11.724 20.035", "O 13.410 15.239 23.251", "Nb 15.381 20.975 20.155", "Nb 12.918 14.988 21.653", "Li 12.721 16.020 19.244", "Li 7.729 3.883 21.107"]}}, "notes_on_the_results": {"doubts": ["The clean slab's relaxation reaches its held middle, whose bonds changed by up to 4.3% and whose forces reach 4.1 eV/Å. So a thicker slab may give a lower work.", "Atoms over 2 Å below the clean slab's faces moved by up to 1.6 Å, which in a metastable crystal may begin another phase. Part of the gain would then be the crystal's, and grow with the slab's thickness.", "The cut's two faces differ, and charge or a field can pass between them through so thin a slab. The work may then depend on its thickness. The rigid cut has no gap, as is usual for a polar cut, whose work may be much lower with a stepped cut in a larger cell than was searched."]}, "run_times": ["r²SCAN relaxation of the crystal, in VASP (10 atoms): 653 s on 32 vCPUs (AMD EPYC).", "a search of cuts and their faces on the learned potential PET-MAD (60 atoms): 1,175 s on 16 vCPUs (Intel Xeon).", "r²SCAN relaxation of a slab, in VASP, 6 runs (60 atoms): 2,854 to 29,703 s each on 32 vCPUs (AMD EPYC).", "r²SCAN relaxation of a slab, from a shake, in VASP (60 atoms): 5,577 s on 32 vCPUs (Intel Xeon).", "r²SCAN single point of a slab, in VASP, 6 runs (60 atoms): 739 to 7,074 s each on 32 vCPUs (AMD EPYC).", "r²SCAN single point of the closed cell, in VASP, 2 runs (60 atoms): 173 to 367 s each on 32 vCPUs (AMD EPYC, Intel Xeon).", "r²SCAN single point of a partly opened cut, in VASP, 11 runs (60 atoms): 529 to 2,653 s each on 32 vCPUs (AMD EPYC, Intel Xeon).", "PBEsol relaxation of the crystal, in VASP (10 atoms): 86 s on 32 vCPUs (AMD EPYC).", "PBEsol single point of the closed cell, in VASP (60 atoms): 340 s on 32 vCPUs (AMD EPYC).", "PBEsol single point of a slab, in VASP, 3 runs (60 atoms): 1,045 to 7,600 s each on 32 vCPUs (AMD EPYC).", "PBEsol single point of a partly opened cut, in VASP (60 atoms): 304 s on 32 vCPUs (Intel Xeon).", "r²SCAN+rVV10 single point of the closed cell, in VASP (60 atoms): 329 s on 32 vCPUs (Intel Xeon).", "r²SCAN+rVV10 single point of a slab, in VASP, 2 runs (60 atoms): 1,218 to 27,067 s each on 32 vCPUs (AMD EPYC, Intel Xeon).", "r²SCAN+rVV10 single point of a partly opened cut, in VASP (60 atoms): 779 s on 32 vCPUs (AMD EPYC).", "HSE06 single point of the closed cell, in VASP (60 atoms): 4,737 s on 32 vCPUs (Intel Xeon).", "HSE06 single point of a slab, in VASP (60 atoms): 6,078 s on 32 vCPUs (Intel Xeon).", "r²SCAN phonons and stiffness of the unstrained crystal, in VASP (20 atoms): 1,820 s on 32 vCPUs (AMD EPYC)."]}